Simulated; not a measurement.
{"material": "amorphous Al₆₆Ta₁₄Si₁₃Sc₇ oxide", "family": "silicate, aluminate and oxynitride glasses", "design": {"Al": 66, "Mg": 0, "Sr": 0, "La": 0, "Y": 0, "Sc": 7, "Ta": 14, "Ti": 0, "nitrogen": 0}, "nominal_atomic_percent": {"Al": 24.4, "Ta": 5.18, "Si": 4.81, "Sc": 2.59, "O": 63.03}, "method": "One small cell of this glass, which a learned potential quenched from the melt. r²SCAN in the DFT code relaxed the atoms without spin, in a cell whose volume the potential had set, and HSE06 was run on the result. A gap lies between a cell's highest filled and lowest empty levels at Γ, so tail and defect states count. The formation energy is from the elements' crystals and O₂ and N₂ molecules, with no correction. The quench is many orders of magnitude faster than any real melt's, and the glass has no hydrogen or pores, so a deposited film may be denser or lighter. This composition may crystallise or unmix when it is really melted.", "check_against_measurements": "None of these values has been checked against measurements.", "atoms_in_the_cell": {"Al": 20, "O": 51, "Sc": 2, "Si": 4, "Ta": 4}, "shows_crystalline_order": false, "formation_energy_ev_per_atom": -3.124, "r2scan_gap_ev": 3.599, "hse06_gap_ev": 4.804, "relaxation": {"converged": true, "steps": 6, "energy_change_ev": -0.138, "largest_force_left_ev_per_angstrom": 0.046}, "structure_from_the_learned_potential": {"cubic_cell_side_angstrom": 10.042, "positions_angstrom": {"Al": [[5.39, 8.664, 9.506], [0.461, 8.266, 5.245], [7.955, 2.833, 0.293], [0.845, 5.899, 6.851], [6.451, 3.61, 4.855], [1.487, 1.307, 5.931], [1.995, 0.148, 3.316], [5.126, 4.065, 9.575], [2.844, 2.916, 4.344], [7.888, 4.705, 2.857], [4.235, 3.472, 6.616], [0.22, 1.162, 8.719], [9.748, 3.522, 7.594], [4.54, 4.657, 2.574], [3.161, 6.194, 5.003], [3.569, 6.275, 8.211], [0.421, 6.517, 3.261], [9.85, 3.705, 4.511], [4.95, 0.836, 4.498], [5.192, 1.448, 9.419]], "O": [[5.931, 0.2, 0.49], [9.577, 9.584, 8.793], [4.869, 7.528, 8.023], [5.29, 2.398, 5.15], [9.981, 7.51, 6.784], [7.296, 6.61, 6.867], [3.551, 4.478, 5.023], [5.869, 4.483, 6.319], [4.047, 4.539, 8.186], [7.271, 9.113, 7.193], [4.751, 7.802, 0.844], [8.009, 4.418, 1.11], [4.675, 1.946, 7.664], [6.892, 8.234, 4.586], [5.118, 5.086, 0.965], [8.108, 3.453, 4.304], [2.805, 2.499, 6.155], [6.432, 5.236, 8.869], [1.738, 1.507, 9.485], [2.66, 8.814, 2.468], [8.137, 4.02, 7.25], [4.564, 7.187, 5.307], [2.419, 0.131, 6.981], [1.002, 9.862, 4.798], [7.735, 9.084, 2.168], [4.906, 9.857, 6.038], [3.274, 1.06, 4.074], [1.515, 6.917, 4.601], [2.539, 6.337, 6.789], [1.057, 2.503, 4.396], [9.369, 7.825, 3.882], [6.395, 2.752, 9.506], [9.016, 6.666, 9.467], [9.257, 2.562, 9.193], [2.608, 6.605, 9.717], [0.662, 4.882, 8.288], [0.244, 4.537, 5.952], [1.277, 3.998, 0.903], [9.682, 4.99, 3.278], [7.576, 6.533, 2.553], [7.856, 1.62, 1.541], [3.562, 6.125, 2.984], [4.076, 2.596, 0.2], [0.227, 1.86, 7.054], [6.105, 4.494, 3.373], [7.04, 8.047, 9.539], [3.354, 3.328, 2.647], [1.083, 6.834, 1.71], [4.425, 9.931, 8.727], [1.473, 1.2, 2.061], [5.93, 0.567, 3.135]], "Sc": [[0.671, 5.678, 0.052], [7.042, 6.227, 0.501]], "Si": [[7.81, 7.967, 3.31], [3.942, 0.5, 7.263], [6.98, 5.077, 7.37], [6.865, 0.409, 1.851]], "Ta": [[2.265, 2.47, 0.973], [3.089, 7.283, 1.539], [5.92, 7.992, 6.254], [8.548, 8.14, 8.275]]}}, "structure_relaxed_by_dft": {"cubic_cell_side_angstrom": 10.042, "positions_angstrom": {"Al": [[5.417, 8.676, 9.496], [0.477, 8.245, 5.237], [7.946, 2.828, 0.298], [0.852, 5.883, 6.839], [6.44, 3.595, 4.858], [1.501, 1.324, 5.938], [1.963, 0.178, 3.322], [5.108, 4.062, 9.586], [2.85, 2.923, 4.347], [7.878, 4.696, 2.869], [4.222, 3.477, 6.629], [0.2, 1.165, 8.716], [9.763, 3.528, 7.605], [4.532, 4.649, 2.587], [3.172, 6.207, 5.007], [3.568, 6.29, 8.215], [0.422, 6.496, 3.23], [9.849, 3.684, 4.507], [4.939, 0.827, 4.488], [5.193, 1.45, 9.42]], "O": [[5.981, 0.201, 0.469], [9.574, 9.571, 8.808], [4.885, 7.54, 7.99], [5.256, 2.399, 5.129], [9.977, 7.506, 6.774], [7.285, 6.628, 6.879], [3.557, 4.5, 5.008], [5.883, 4.459, 6.334], [4.029, 4.55, 8.192], [7.268, 9.13, 7.259], [4.705, 7.848, 0.815], [8.009, 4.408, 1.119], [4.669, 1.944, 7.664], [6.925, 8.248, 4.604], [5.088, 5.088, 0.973], [8.102, 3.449, 4.313], [2.787, 2.543, 6.15], [6.401, 5.249, 8.874], [1.72, 1.516, 9.461], [2.644, 8.814, 2.51], [8.163, 4.074, 7.292], [4.611, 7.141, 5.316], [2.43, 0.147, 6.976], [0.98, 9.853, 4.808], [7.747, 9.094, 2.173], [4.909, 9.845, 6.033], [3.254, 1.051, 4.104], [1.512, 6.892, 4.582], [2.542, 6.361, 6.783], [1.056, 2.481, 4.401], [9.377, 7.802, 3.871], [6.392, 2.76, 9.501], [9.018, 6.633, 9.443], [9.253, 2.564, 9.201], [2.609, 6.608, 9.715], [0.713, 4.873, 8.279], [0.238, 4.531, 5.942], [1.24, 3.97, 0.882], [9.688, 4.966, 3.266], [7.578, 6.532, 2.554], [7.858, 1.639, 1.571], [3.583, 6.157, 2.979], [4.069, 2.587, 0.199], [0.214, 1.853, 7.052], [6.098, 4.493, 3.385], [7.055, 8.017, 9.547], [3.334, 3.34, 2.649], [1.103, 6.815, 1.696], [4.425, 9.934, 8.734], [1.46, 1.212, 2.05], [5.903, 0.561, 3.119]], "Sc": [[0.703, 5.663, 0.036], [7.091, 6.204, 0.468]], "Si": [[7.818, 7.96, 3.304], [3.951, 0.498, 7.272], [6.978, 5.087, 7.376], [6.874, 0.412, 1.854]], "Ta": [[2.259, 2.46, 0.942], [3.087, 7.307, 1.553], [5.93, 8.009, 6.259], [8.554, 8.134, 8.267]]}}, "run_times": ["a learned potential's quench at 7 K/ps in LAMMPS, 4 melts to a run, 4 runs (397 to 398 atoms): 3,695 to 3,831 s each on 4 vCPUs (AMD EPYC).", "a learned potential's quench of 6 small cells in LAMMPS (81 atoms): 283 s on 4 vCPUs (AMD EPYC).", "r²SCAN relaxation, 6 runs (79 to 81 atoms): 31 to 58 s each on 16 vCPUs (Intel Xeon).", "r²SCAN single point, 6 runs (79 to 81 atoms): 10 to 15 s each on 16 vCPUs (Intel Xeon).", "HSE06 single point, 6 runs (79 to 81 atoms): 21 to 57 s each on 16 vCPUs (Intel Xeon)."]}